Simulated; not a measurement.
{"material": "P-6m2 WN(10-10) on Fm-3m SnF₃(100)", "family": "metals on semiconductors and insulators", "design": {"substrate": "SnF3", "film": "WN", "fit": 1}, "method": "One abrupt interface between two stoichiometric slabs in vacuum, at 0 K, with the film strained to the substrate. Indices are on the axes of each space group's standard setting. Each crystal was relaxed beforehand in r²SCAN+rVV10 in VASP. The learned potential PET-MAD ranked its faces and endings, and with D3 chose the arrangement, and but for magnetic metals and some other magnets set the film's thinning and inner displacements and each slab's far face, which DFT holds as they are. r²SCAN+rVV10 in our DFT code (PAW, 480 eV, dipole correction) relaxed up to 6 Å on each side of the interface, and the same atoms of each slab alone, for up to three pairs of endings. The values are those of the pair with the highest work of separation less the cost of its two cuts, which is the potential's less what the bare slabs gain in DFT. Band edges are those of the unstrained bulk crystals in HSE06, plus any spin–orbit shift from r²SCAN in VASP, lined up by the atoms' potentials in each slab's middle, and followed to the interface along any field there.", "check_against_measurements": {"summary": "The barriers were compared with published measurements on 249 pairs, whatever face was measured and with a pair's two barriers related by its measured gap, and were 0.45 eV off for electrons and 0.53 for holes (root mean square), with the largest misses on wide gaps. Their differences between two substrates under one metal beat predicting none, though for electrons only narrowly without the gaps of over 5 eV, but those between two metals on one substrate didn't: they were 0.44 eV off against 0.38, though 70% of those measured at 0.2 eV or more had the right sign. The works were compared with those of 62 pairs, mostly from liquid drops on ceramics or glass and then raised by 28% (the median by which the solid metals' calculated surface energies exceed their liquids' measured surface tensions), and were 0.76 J/m² too high on average, most of all on nitrides, SiC and diamond, and their differences were worse than predicting none (1.04 against 0.54 J/m²). The dipole is unchecked. Where two metals' barriers were calculated to differ by 0.65 eV or more, the measured difference was typically a third of that, so a ranking of metals is the calculation's, and may not hold in real contacts. The 25 electron barriers that were calculated at 0.6 eV or less, with 1.5 eV or more for holes, were 0.5 eV too low on average. About a fifth of the library was added after this comparison: most of its magnets, ordered alloys and semimetals, every crystal of over 24 atoms, and those with Pr, Nd or a noble gas. Eleven electron barriers with those metals, seven of them Cr's, were then 0.77 eV off, or 0.43 without Cr on BN, which was 2.2 eV too low. Three more were stopped unfinished.", "properties": {"electron barrier": {"bar": "missed, with an error in a change of substrate of 0.63 eV, against a bar of 0.40 and 1.31 for predicting no change", "least_change_taken_as_resolved": "0.65 eV"}, "hole barrier": {"bar": "missed, with an error in a change of substrate of 0.80 eV, against a bar of 0.40 and 1.71 for predicting no change", "least_change_taken_as_resolved": "0.8 eV"}}, "failed": {"a barrier's change between two metals on one substrate": "an error of 0.44 eV, against a bar of 0.40 and 0.38 for predicting no change", "work of separation": "an error in a change of 1.04 J/m², against a bar of 0.45 and 0.54 for predicting no change"}}, "known_limit": "Against measurements of liquid metals on crystals with a gap, this method's works of separation did worse than predicting no change. They are those of ideal, clean faces, and can be many times the measured ones, above all on diamond, SiC and nitrides. Our DFT code often warns that a k-mesh, which is shifted off Γ, lacks the crystal's symmetry. For 107 bulk crystals with that warning, the HSE06 gaps were within 0.1 eV of VASP's. Its effect on the slabs is untested.", "warnings": ["Nothing tests how far the two crystals would react in time, or whether this interface could be grown. Other faces, endings or oxygen contents can give very different values."], "caution": "Some of these results are doubtful; see the notes after them.", "substrate": {"formula": "SnF3", "space_group": "Fm-3m", "lattice_lengths_A": [8.683, 8.683, 8.683], "face": "(100)", "cells_in_the_ending": 1, "outer_planes_before_relaxing": "F, Sn₂F₄ at 2.0 Å", "on_the_relaxed_bare_face": "each element's outermost atom lies at a depth of 0.0 Å for F and 1.7 Å for Sn", "hse06_gap_eV": 3.97, "r2scan_rvv10_gap_without_spin_orbit_coupling_eV": 3.2, "spin_orbit_coupling_included": true, "bare_ionisation_energy_eV": 8.03, "bare_electron_affinity_eV": 4.05}, "film": {"formula": "WN", "space_group": "P-6m2", "lattice_lengths_A": [2.845, 2.845, 2.888], "face": "(10-10)", "cells_in_the_ending": 1, "outer_planes_before_relaxing": "N, W at 0.8 Å, N at 2.5 Å", "on_the_relaxed_bare_face": "each element's outermost atom lies at a depth of 0.0 Å for N and 0.7 Å for W", "note": "The lattice lengths are the unstrained crystal's, and the bare levels the strained film's.", "bare_work_function_eV": 5.05}, "fit": "9 cells of WN(10-10) on 2 of SnF₃(100), with [0001] along [001], in 75.4 Å² and 170 atoms; the film is strained by +1.7% and +0.2% in the plane and −0.5% along its normal", "values": {"electron_barrier_eV": 0.9, "hole_barrier_eV": 3.07, "work_of_separation_J_per_m2": 0.4, "shortest_distance_across_A": 2.25, "interface_dipole_eV": 0.09}, "standard_errors": {}, "definitions": {"electron_barrier_eV": "The substrate's conduction edge less the Fermi level.", "hole_barrier_eV": "The Fermi level less the substrate's valence edge.", "work_of_separation_J_per_m2": "The energy to part the interface into two relaxed slabs, with the film still strained.", "shortest_distance_across_A": "The shortest distance between an atom of the substrate and one of the film.", "interface_dipole_eV": "How far joining raises the film's levels against the substrate's, from where a common vacuum level puts them."}, "search": ["the learned potential PET-MAD, with D3's dispersion, relaxed 32 placings, and has a work of separation of 0.31 J/m² for this one", "SnF₃ ends, before relaxing and in one cell of its face, in F, Sn₂F₄ at 2.0 Å", "WN ends, before relaxing and in one cell of its face, in N, W at 0.8 Å, N at 2.5 Å"], "other_endings": [], "bonding": "shortest distance across 2.25 Å (W–F, the film's atom first); contacts within 1.17 times their covalent radii and 0.7 Å of both atoms' shortest: W–F 2.7 per nm² at 2.25–2.36 Å", "structure": {"cell_A": [[6.14, 6.14, 0.0], [-6.14, 6.14, 0.0], [0.0, 0.0, 46.08]], "symbols": "F Sn Sn F F F F F F Sn Sn F F F F F F Sn Sn F F F F F F Sn Sn F F F F F F Sn Sn F F F F F F Sn Sn F F F F F F Sn Sn F F F F F F Sn Sn F F F F F F Sn Sn F F F F F F Sn Sn F F F F F W N W N W N W N W N W N W N W N W N W N W N W N W N W N W N W N W N W N W N W N W N W N W N W N W N W N W N W N W N W N W N W N W N W N W N W N W N W N W N W N W N W N W N W N W N", "substrate_atoms": 80, "positions_from_the_learned_potential_A": [[-0.05, 6.34, 7.02], [-0.01, 11.93, 8.85], [-3.06, 8.77, 8.7], [-1.42, 7.16, 9.35], [1.42, 4.4, 8.64], [-1.43, 10.53, 8.68], [-4.74, 7.17, 9.31], [0.01, 5.29, 10.77], [-3.07, 9.19, 10.85], [3.07, 3.07, 12.88], [-0.0, 6.14, 12.88], [1.67, 4.47, 12.88], [-1.67, 7.81, 12.88], [-4.47, 7.81, 12.88], [4.47, 4.47, 12.88], [3.07, 3.07, 14.86], [-0.0, 6.14, 15.23], [0.0, 0.0, 17.22], [3.07, 3.07, 17.22], [-1.4, 7.54, 17.22], [1.4, 4.74, 17.22], [4.74, 4.74, 17.22], [-4.74, 7.54, 17.22], [0.0, 0.0, 19.2], [3.07, 3.07, 19.58], [3.07, 3.07, 21.56], [0.0, 0.0, 21.56], [1.67, 4.47, 21.56], [-1.67, 7.81, 21.56], [1.67, 1.67, 21.56], [4.47, 4.47, 21.56], [-3.11, 9.15, 23.57], [-5.45, 6.7, 23.9], [6.03, 6.12, 25.58], [3.33, 3.72, 25.65], [-1.0, 7.59, 26.15], [2.07, 5.38, 24.88], [-1.28, 10.95, 24.5], [0.8, 1.24, 26.72], [4.78, 5.32, 26.93], [-0.05, 0.2, 7.02], [-0.01, 5.79, 8.85], [3.08, 8.77, 8.7], [4.72, 7.16, 9.35], [1.42, 10.54, 8.64], [-1.43, 4.39, 8.68], [1.4, 7.17, 9.31], [0.01, 11.43, 10.77], [3.07, 9.19, 10.85], [3.07, 9.21, 12.88], [6.14, 6.14, 12.88], [-4.47, 4.47, 12.88], [4.47, 7.81, 12.88], [1.67, 7.81, 12.88], [-1.67, 4.47, 12.88], [3.07, 9.21, 14.86], [6.14, 6.14, 15.23], [0.0, 6.14, 17.22], [3.07, 9.21, 17.22], [4.74, 7.54, 17.22], [1.4, 10.88, 17.22], [-1.4, 4.74, 17.22], [1.4, 7.54, 17.22], [0.0, 6.14, 19.2], [3.07, 9.21, 19.58], [-3.07, 3.07, 21.56], [0.0, 6.14, 21.56], [-4.47, 4.47, 21.56], [-1.67, 1.67, 21.56], [1.67, 7.81, 21.56], [-1.67, 4.47, 21.56], [3.02, 9.21, 23.58], [0.34, 7.31, 23.72], [0.42, 6.46, 25.48], [-2.8, 3.26, 25.77], [4.58, 7.5, 25.3], [1.23, 10.82, 25.73], [-0.75, 5.03, 24.81], [1.83, 7.84, 25.98], [0.7, 5.35, 27.1], [0.68, 9.46, 39.06], [2.72, 9.46, 38.37], [1.7, 8.44, 36.72], [3.75, 8.43, 35.88], [0.67, 9.45, 34.25], [2.72, 9.45, 33.44], [1.7, 8.42, 31.8], [3.75, 8.44, 31.05], [0.68, 9.45, 29.38], [2.74, 9.45, 28.68], [-3.42, 5.36, 39.06], [-1.37, 5.37, 38.37], [-2.39, 4.34, 36.72], [-0.35, 4.34, 35.88], [-3.42, 5.36, 34.25], [-1.37, 5.36, 33.44], [-2.38, 4.34, 31.81], [-0.32, 4.36, 31.02], [-3.41, 5.36, 29.39], [-1.41, 5.35, 28.7], [-1.37, 7.41, 39.06], [0.68, 7.41, 38.37], [-0.35, 6.39, 36.72], [1.7, 6.39, 35.88], [-1.37, 7.41, 34.25], [0.67, 7.4, 33.44], [-0.34, 6.38, 31.79], [1.68, 6.36, 31.02], [-1.36, 7.4, 29.38], [0.69, 7.45, 28.7], [2.72, 7.41, 39.06], [4.77, 7.41, 38.37], [3.75, 6.39, 36.72], [5.79, 6.39, 35.88], [2.72, 7.41, 34.25], [4.77, 7.4, 33.44], [3.75, 6.38, 31.79], [5.79, 6.38, 31.01], [2.73, 7.39, 29.38], [4.77, 7.44, 28.7], [-1.37, 3.32, 39.06], [0.68, 3.32, 38.37], [-0.35, 2.3, 36.72], [1.7, 2.29, 35.88], [-1.37, 3.31, 34.25], [0.67, 3.31, 33.44], [-0.34, 2.29, 31.79], [1.7, 2.28, 31.04], [-1.35, 3.31, 29.39], [0.69, 3.28, 28.71], [0.68, 5.36, 39.06], [2.72, 5.37, 38.37], [1.7, 4.34, 36.72], [3.75, 4.34, 35.88], [0.67, 5.36, 34.25], [2.72, 5.36, 33.44], [1.71, 4.33, 31.79], [3.77, 4.35, 31.03], [0.69, 5.36, 29.29], [2.76, 5.35, 28.71], [4.77, 5.36, 39.06], [0.68, 11.5, 38.37], [-0.35, 10.48, 36.72], [1.7, 10.48, 35.88], [4.77, 5.36, 34.25], [0.67, 11.5, 33.44], [-0.34, 10.48, 31.79], [1.71, 10.48, 31.05], [4.79, 5.36, 29.34], [0.71, 11.48, 28.7], [0.68, 1.27, 39.06], [-3.42, 7.41, 38.37], [-4.44, 6.39, 36.72], [-2.39, 6.39, 35.88], [0.67, 1.27, 34.25], [-3.42, 7.4, 33.44], [-4.44, 6.38, 31.8], [-2.39, 6.38, 31.05], [0.69, 1.26, 29.34], [-3.38, 7.41, 28.72], [2.72, 3.32, 39.06], [-1.37, 9.46, 38.37], [-2.39, 8.44, 36.72], [-0.35, 8.43, 35.88], [2.72, 3.31, 34.25], [-1.37, 9.45, 33.44], [-2.39, 8.43, 31.8], [-0.34, 8.43, 31.05], [2.73, 3.3, 29.39], [-1.36, 9.42, 28.72]], "relaxed_positions_A": [[-0.05, 6.34, 7.02], [-0.01, 11.93, 8.85], [-3.06, 8.77, 8.7], [-1.42, 7.16, 9.35], [1.42, 4.4, 8.64], [-1.43, 10.53, 8.68], [-4.74, 7.17, 9.31], [0.01, 5.29, 10.77], [-3.07, 9.19, 10.85], [3.07, 3.07, 12.88], [0.0, 6.14, 12.88], [1.67, 4.47, 12.88], [-1.67, 7.81, 12.88], [-4.47, 7.81, 12.88], [4.47, 4.47, 12.88], [3.07, 3.07, 14.86], [0.0, 6.14, 15.23], [0.0, 0.0, 17.22], [3.07, 3.07, 17.22], [-1.4, 7.54, 17.22], [1.4, 4.74, 17.22], [4.74, 4.74, 17.22], [-4.74, 7.54, 17.22], [0.0, 0.0, 19.2], [3.07, 3.07, 19.58], [3.07, 3.07, 21.56], [0.0, 0.0, 21.56], [1.67, 4.47, 21.56], [-1.67, 7.81, 21.56], [1.67, 1.67, 21.56], [4.47, 4.47, 21.56], [-3.12, 9.14, 23.56], [-5.55, 6.65, 23.8], [5.99, 6.11, 25.54], [3.22, 3.77, 25.63], [-1.06, 7.55, 26.13], [2.01, 5.39, 24.76], [-1.36, 10.95, 24.5], [0.87, 1.25, 26.56], [4.77, 5.31, 26.91], [-0.05, 0.2, 7.02], [-0.01, 5.79, 8.85], [3.08, 8.77, 8.7], [4.72, 7.16, 9.35], [1.42, 10.54, 8.64], [-1.43, 4.39, 8.68], [1.4, 7.17, 9.31], [0.01, 11.43, 10.77], [3.07, 9.19, 10.85], [3.07, 9.21, 12.88], [6.14, 6.14, 12.88], [-4.47, 4.47, 12.88], [4.47, 7.81, 12.88], [1.67, 7.81, 12.88], [-1.67, 4.47, 12.88], [3.07, 9.21, 14.86], [6.14, 6.14, 15.23], [0.0, 6.14, 17.22], [3.07, 9.21, 17.22], [4.74, 7.54, 17.22], [1.4, 10.88, 17.22], [-1.4, 4.74, 17.22], [1.4, 7.54, 17.22], [0.0, 6.14, 19.2], [3.07, 9.21, 19.58], [-3.07, 3.07, 21.56], [0.0, 6.14, 21.56], [-4.47, 4.47, 21.56], [-1.67, 1.67, 21.56], [1.67, 7.81, 21.56], [-1.67, 4.47, 21.56], [3.02, 9.22, 23.56], [0.24, 7.29, 23.66], [0.37, 6.44, 25.42], [-2.86, 3.26, 25.83], [4.54, 7.49, 25.31], [1.18, 10.79, 25.66], [-0.79, 5.02, 24.75], [1.77, 7.83, 25.89], [0.73, 5.3, 27.0], [0.71, 9.44, 39.01], [2.75, 9.44, 38.32], [1.73, 8.42, 36.67], [3.78, 8.42, 35.83], [0.71, 9.43, 34.21], [2.75, 9.43, 33.4], [1.73, 8.39, 31.7], [3.78, 8.43, 30.97], [0.69, 9.42, 29.33], [2.75, 9.42, 28.56], [-3.39, 5.35, 39.01], [-1.34, 5.35, 38.32], [-2.36, 4.33, 36.67], [-0.32, 4.32, 35.83], [-3.39, 5.34, 34.21], [-1.34, 5.34, 33.4], [-2.35, 4.32, 31.72], [-0.27, 4.36, 30.96], [-3.38, 5.35, 29.33], [-1.39, 5.33, 28.63], [-1.34, 7.39, 39.01], [0.71, 7.39, 38.32], [-0.31, 6.37, 36.67], [1.73, 6.37, 35.83], [-1.34, 7.39, 34.21], [0.7, 7.39, 33.4], [-0.32, 6.36, 31.77], [1.67, 6.3, 30.95], [-1.35, 7.39, 29.32], [0.7, 7.41, 28.65], [2.75, 7.39, 39.01], [4.8, 7.39, 38.32], [3.78, 6.37, 36.67], [5.82, 6.37, 35.83], [2.75, 7.39, 34.21], [4.8, 7.39, 33.4], [3.74, 6.4, 31.74], [5.81, 6.36, 30.96], [2.73, 7.38, 29.33], [4.79, 7.42, 28.64], [-1.34, 3.3, 39.01], [0.71, 3.3, 38.32], [-0.31, 2.28, 36.67], [1.73, 2.28, 35.83], [-1.34, 3.3, 34.21], [0.7, 3.29, 33.4], [-0.35, 2.29, 31.76], [1.63, 2.17, 30.98], [-1.33, 3.31, 29.33], [0.69, 3.26, 28.66], [0.71, 5.35, 39.01], [2.75, 5.35, 38.32], [1.73, 4.33, 36.67], [3.78, 4.32, 35.83], [0.71, 5.34, 34.21], [2.75, 5.34, 33.4], [1.77, 4.27, 31.69], [3.87, 4.41, 30.97], [0.7, 5.33, 29.25], [2.77, 5.34, 28.67], [4.8, 5.35, 39.01], [0.71, 11.49, 38.32], [-0.31, 10.47, 36.67], [1.73, 10.46, 35.83], [4.8, 5.34, 34.21], [0.7, 11.48, 33.4], [-0.29, 10.44, 31.74], [1.75, 10.44, 30.97], [4.82, 5.36, 29.27], [0.73, 11.47, 28.64], [0.71, 1.25, 39.01], [-3.39, 7.39, 38.32], [-4.41, 6.37, 36.67], [-2.36, 6.37, 35.83], [0.71, 1.25, 34.21], [-3.39, 7.39, 33.4], [-4.41, 6.33, 31.75], [-2.36, 6.39, 30.99], [0.69, 1.23, 29.29], [-3.38, 7.38, 28.65], [2.75, 3.3, 39.01], [-1.34, 9.44, 38.32], [-2.36, 8.42, 36.67], [-0.32, 8.42, 35.83], [2.75, 3.3, 34.21], [-1.34, 9.43, 33.4], [-2.42, 8.46, 31.71], [-0.35, 8.39, 30.98], [2.75, 3.28, 29.36], [-1.35, 9.41, 28.65]], "largest_force_eV_per_A": 0.053}, "notes_on_the_results": {"warnings": ["The joined cell has rearranged, moving an atom of F in SnF₃ by 1.9 Å, and another search could end elsewhere.", "Alone, the slab of SnF₃ has rearranged, moving an atom of F by 1.8 Å, much as in the joined cell. Its bare levels are that slab's, and the work is measured against it."]}, "run_times": ["structure search with the learned potential PET-MAD and D3 (170 atoms): 529 s on 16 vCPUs (AMD EPYC).", "r²SCAN+rVV10 potentials and edges of a bulk crystal in our DFT code (8 atoms): 5 s on 16 vCPUs (AMD EPYC).", "HSE06 band edges of a bulk crystal in our DFT code (8 atoms): 7 s on 16 vCPUs (AMD EPYC).", "r²SCAN+rVV10 relaxation of a slab in our DFT code, 3 runs (80 to 170 atoms): 44 to 1,229 s each on 16 vCPUs (AMD EPYC, Intel Xeon).", "r²SCAN+rVV10 single point of a slab in our DFT code, 3 runs (80 to 170 atoms): 65 to 331 s each on 16 vCPUs (AMD EPYC)."]}